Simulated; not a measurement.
{"series": "Ordered monolayers: R = ethyl; bare Ag(111); 4.63 molecules per nm²", "what_changes": "the head", "about": "These values are gathered from the members' own records, and the series may have further members that aren't given here. A pair of members is compared in the methods that have both. The methods disagree on it if two put it in opposite orders, each by more than any stated margin, and it's otherwise too close to tell if one is within that margin. Signs are counted likewise. A percentage is null where the mean size is within the margin. Agreement between methods doesn't show that they're right.", "quantities": [{"quantity": "the energy of the equation, per molecule, in eV", "methods_and_checks": ["Plane-wave PAW DFT in VASP 6.6.1, at 0 K with no vibrations. rev-vdW-DF2 relaxed the structures, and r²SCAN+rVV10, optB88-vdW and BEEF-vdW are single points on those. These calculations missed our marks against measured monolayers, as their changes of work function are off by 69 to 87%, mostly too negative, and their energies are unchecked. A second, harder search of 55 random layers found a packing over 0.1 eV lower for 3 of them, by up to 0.3 eV (16%). It moved their changes of work function, which depend strongly on the packing, by about 0.14 eV (12%) on average, and by up to 1.6 eV."], "members": [{"member": "R–COOH → RCOO* + ½ H₂", "rev-vdW-DF2": -0.38, "r²SCAN+rVV10": -0.57, "optB88-vdW": -0.57, "BEEF-vdW": -0.16}, {"member": "R–PO(OH)₂ → RPO₃H* + ½ H₂", "rev-vdW-DF2": -1.13, "r²SCAN+rVV10": -1.43, "optB88-vdW": -1.36, "BEEF-vdW": -0.69}, {"member": "R–SH → RS* + ½ H₂", "rev-vdW-DF2": -0.82, "r²SCAN+rVV10": -0.96, "optB88-vdW": -0.89, "BEEF-vdW": -0.44}], "agreement": {"margin": 0.1, "all methods": {"on_each_member's_sign": {"agree": 3, "disagree": 0}, "on_each_pair's_order": {"agree": 3, "disagree": 0}}, "r²SCAN+rVV10 against rev-vdW-DF2": {"on_each_member's_sign": {"agree": 3, "disagree": 0}, "on_each_pair's_order": {"agree": 3, "disagree": 0}, "mean_difference": -0.21, "mean_absolute_difference_as_percent_of_the_mean_size": 27.0, "mean_absolute_difference_in_changes_between_members_as_percent_of_their_mean_size": 21.3}, "optB88-vdW against rev-vdW-DF2": {"on_each_member's_sign": {"agree": 3, "disagree": 0}, "on_each_pair's_order": {"agree": 3, "disagree": 0}, "mean_difference": -0.163, "mean_absolute_difference_as_percent_of_the_mean_size": 21.0, "mean_absolute_difference_in_changes_between_members_as_percent_of_their_mean_size": 21.3}, "BEEF-vdW against rev-vdW-DF2": {"on_each_member's_sign": {"agree": 3, "disagree": 0}, "on_each_pair's_order": {"agree": 3, "disagree": 0}, "mean_difference": 0.347, "mean_absolute_difference_as_percent_of_the_mean_size": 44.6, "mean_absolute_difference_in_changes_between_members_as_percent_of_their_mean_size": 29.3}}}, {"quantity": "the change of work function, in eV", "methods_and_checks": ["Plane-wave PAW DFT in VASP 6.6.1, at 0 K with no vibrations. rev-vdW-DF2 relaxed the structures, and r²SCAN+rVV10, optB88-vdW and BEEF-vdW are single points on those. These calculations missed our marks against measured monolayers, as their changes of work function are off by 69 to 87%, mostly too negative, and their energies are unchecked. A second, harder search of 55 random layers found a packing over 0.1 eV lower for 3 of them, by up to 0.3 eV (16%). It moved their changes of work function, which depend strongly on the packing, by about 0.14 eV (12%) on average, and by up to 1.6 eV."], "members": [{"member": "R–COOH → RCOO* + ½ H₂", "rev-vdW-DF2": -0.16, "r²SCAN+rVV10": -0.07, "optB88-vdW": -0.13, "BEEF-vdW": 0.08}, {"member": "R–PO(OH)₂ → RPO₃H* + ½ H₂", "rev-vdW-DF2": -0.87, "r²SCAN+rVV10": -0.78, "optB88-vdW": -0.8, "BEEF-vdW": -0.61}, {"member": "R–SH → RS* + ½ H₂", "rev-vdW-DF2": -0.69, "r²SCAN+rVV10": -0.62, "optB88-vdW": -0.63, "BEEF-vdW": -0.46}], "agreement": {"margin": 0.3, "all methods": {"on_each_member's_sign": {"agree": 2, "disagree": 0, "too_close_to_tell": 1}, "on_each_pair's_order": {"agree": 2, "disagree": 0, "too_close_to_tell": 1}}, "r²SCAN+rVV10 against rev-vdW-DF2": {"on_each_member's_sign": {"agree": 2, "disagree": 0, "too_close_to_tell": 1}, "on_each_pair's_order": {"agree": 2, "disagree": 0, "too_close_to_tell": 1}, "mean_difference": 0.0833, "mean_absolute_difference_as_percent_of_the_mean_size": 14.5, "mean_absolute_difference_in_changes_between_members_as_percent_of_their_mean_size": 2.8}, "optB88-vdW against rev-vdW-DF2": {"on_each_member's_sign": {"agree": 2, "disagree": 0, "too_close_to_tell": 1}, "on_each_pair's_order": {"agree": 2, "disagree": 0, "too_close_to_tell": 1}, "mean_difference": 0.0533, "mean_absolute_difference_as_percent_of_the_mean_size": 9.3, "mean_absolute_difference_in_changes_between_members_as_percent_of_their_mean_size": 5.6}, "BEEF-vdW against rev-vdW-DF2": {"on_each_member's_sign": {"agree": 2, "disagree": 0, "too_close_to_tell": 1}, "on_each_pair's_order": {"agree": 2, "disagree": 0, "too_close_to_tell": 1}, "mean_difference": 0.243, "mean_absolute_difference_as_percent_of_the_mean_size": 42.4, "mean_absolute_difference_in_changes_between_members_as_percent_of_their_mean_size": 4.2}}}]}